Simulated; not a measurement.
{"material": "Fm-3m Al(100) on Pnma TaVO₅(100)", "family": "metals on semiconductors and insulators", "design": {"substrate": "TaVO5", "film": "Al", "fit": 1}, "method": "One abrupt interface between two stoichiometric slabs in vacuum, at 0 K, with the film strained to the substrate. Indices are on the axes of each space group's standard setting. Each crystal was relaxed beforehand in r²SCAN+rVV10 in VASP. The learned potential PET-MAD ranked its faces and endings, and with D3 chose the arrangement, and but for magnetic metals and some other magnets set the film's thinning and inner displacements and each slab's far face, which DFT holds as they are. r²SCAN+rVV10 in our DFT code (PAW, 480 eV, dipole correction) relaxed up to 6 Å on each side of the interface, and the same atoms of each slab alone, for up to three pairs of endings. The values are those of the pair with the highest work of separation less the cost of its two cuts, which is the potential's less what the bare slabs gain in DFT. Band edges are those of the unstrained bulk crystals in HSE06, plus any spin–orbit shift from r²SCAN in VASP, lined up by the atoms' potentials in each slab's middle, and followed to the interface along any field there.", "check_against_measurements": {"summary": "The barriers were compared with published measurements on 249 pairs, whatever face was measured and with a pair's two barriers related by its measured gap, and were 0.45 eV off for electrons and 0.53 for holes (root mean square), with the largest misses on wide gaps. Their differences between two substrates under one metal beat predicting none, though for electrons only narrowly without the gaps of over 5 eV, but those between two metals on one substrate didn't: they were 0.44 eV off against 0.38, though 70% of those measured at 0.2 eV or more had the right sign. The works were compared with those of 62 pairs, mostly from liquid drops on ceramics or glass and then raised by 28% (the median by which the solid metals' calculated surface energies exceed their liquids' measured surface tensions), and were 0.76 J/m² too high on average, most of all on nitrides, SiC and diamond, and their differences were worse than predicting none (1.04 against 0.54 J/m²). The dipole is unchecked. Where two metals' barriers were calculated to differ by 0.65 eV or more, the measured difference was typically a third of that, so a ranking of metals is the calculation's, and may not hold in real contacts. The 25 electron barriers that were calculated at 0.6 eV or less, with 1.5 eV or more for holes, were 0.5 eV too low on average. About a fifth of the library was added after this comparison: most of its magnets, ordered alloys and semimetals, every crystal of over 24 atoms, and those with Pr, Nd or a noble gas. Eleven electron barriers with those metals, seven of them Cr's, were then 0.77 eV off, or 0.43 without Cr on BN, which was 2.2 eV too low. Three more were stopped unfinished.", "properties": {"electron barrier": {"bar": "missed, with an error in a change of substrate of 0.63 eV, against a bar of 0.40 and 1.31 for predicting no change", "least_change_taken_as_resolved": "0.65 eV"}, "hole barrier": {"bar": "missed, with an error in a change of substrate of 0.80 eV, against a bar of 0.40 and 1.71 for predicting no change", "least_change_taken_as_resolved": "0.8 eV"}}, "failed": {"a barrier's change between two metals on one substrate": "an error of 0.44 eV, against a bar of 0.40 and 0.38 for predicting no change", "work of separation": "an error in a change of 1.04 J/m², against a bar of 0.45 and 0.54 for predicting no change"}}, "warnings": ["Only those faces of TaVO₅ that have small cells were tried, so it may have one of lower energy.", "Nothing tests how far the two crystals would react in time, or whether this interface could be grown. Other faces, endings or oxygen contents can give very different values."], "caution": "Some of these results are doubtful; see the notes after them.", "substrate": {"formula": "TaVO5", "space_group": "Pnma", "lattice_lengths_A": [11.886, 5.54, 6.951], "face": "(100)", "cells_in_the_ending": 1, "outer_planes_before_relaxing": "O, V at 1.7 Å, O₂ at 2.1 Å, TaO at 2.7 Å", "on_the_relaxed_bare_face": "each element's outermost atom lies at a depth of 0.0 Å for O, 1.5 Å for V and 2.8 Å for Ta", "hse06_gap_eV": 3.5, "r2scan_rvv10_gap_without_spin_orbit_coupling_eV": 2.52, "spin_orbit_coupling_included": true, "bare_ionisation_energy_eV": 9.42, "bare_electron_affinity_eV": 5.92}, "film": {"formula": "Al", "space_group": "Fm-3m", "lattice_lengths_A": [3.978, 3.978, 3.978], "face": "(100)", "cells_in_the_ending": 1, "outer_planes_before_relaxing": "Al, Al at 2.0 Å", "note": "The lattice lengths are the unstrained crystal's, and the bare levels the strained film's.", "bare_work_function_eV": 4.31}, "fit": "10 cells of Al(100) on 2 of TaVO₅(100), with [011] along [010], in 77.0 Å² and 172 atoms; the film is strained by −1.1% and −1.5% in the plane and +1.7% along its normal", "values": {"electron_barrier_eV": 0.02, "hole_barrier_eV": 3.48, "work_of_separation_J_per_m2": 0.77, "shortest_distance_across_A": 1.83, "interface_dipole_eV": -1.63}, "standard_errors": {"electron_barrier_eV": 0.2, "hole_barrier_eV": 0.2, "interface_dipole_eV": 0.2}, "definitions": {"electron_barrier_eV": "The substrate's conduction edge less the Fermi level.", "hole_barrier_eV": "The Fermi level less the substrate's valence edge.", "work_of_separation_J_per_m2": "The energy to part the interface into two relaxed slabs, with the film still strained.", "shortest_distance_across_A": "The shortest distance between an atom of the substrate and one of the film.", "interface_dipole_eV": "How far joining raises the film's levels against the substrate's, from where a common vacuum level puts them.", "standard_errors": "Rough allowances for tied endings, a field in a slab, charge in r²SCAN's bands or a semimetal's gap on the k-mesh. They aren't statistical, and leave out the method's own error."}, "search": ["the learned potential PET-MAD, with D3's dispersion, relaxed 32 placings, and has a work of separation of 0.91 J/m² for this one", "TaVO₅ ends, before relaxing and in one cell of its face, in O, V at 1.7 Å, O₂ at 2.1 Å, TaO at 2.7 Å"], "other_endings": [], "bonding": "shortest distance across 1.83 Å (Al–O, the film's atom first); contacts within 1.17 times their covalent radii and 0.7 Å of both atoms' shortest: Al–O 5.2 per nm² at 1.83–1.89 Å", "structure": {"cell_A": [[5.54, 0.0, 0.0], [0.0, 13.902, 0.0], [0.0, 0.0, 50.4]], "symbols": "O V O O O Ta O O Ta O O O V O O V O O O Ta O O Ta O O O V O O V O O O Ta O O Ta O O O V O O V O O O Ta O O Ta O O O V O O V O O O Ta O O Ta O O O V O O V O O O Ta O O Ta O O O V O O V O O O Ta O O Ta O O O V O O V O O O Ta O O Ta O O O V O Al Al Al Al Al Al Al Al Al Al Al Al Al Al Al Al Al Al Al Al Al Al Al Al Al Al Al Al Al Al Al Al Al Al Al Al Al Al Al Al Al Al Al Al Al Al Al Al Al Al Al Al Al Al Al Al Al Al Al Al", "substrate_atoms": 112, "positions_from_the_learned_potential_A": [[4.16, 6.66, 7.05], [4.14, 0.3, 8.51], [0.03, 1.33, 8.73], [2.7, 1.31, 8.71], [4.15, 5.91, 9.68], [1.38, 2.15, 9.81], [0.05, 3.51, 10.24], [2.74, 3.49, 10.22], [4.15, 4.49, 10.97], [1.39, 1.11, 11.32], [5.53, 5.71, 11.98], [2.74, 5.68, 11.97], [1.38, 6.56, 12.28], [4.15, 3.55, 12.75], [1.38, 0.18, 13.88], [4.15, 3.28, 14.46], [0.01, 2.4, 14.85], [2.76, 2.4, 14.85], [4.15, 4.74, 15.35], [1.38, 1.1, 15.61], [0.0, 0.0, 16.3], [2.77, 0.0, 16.3], [4.15, 5.85, 16.99], [1.38, 2.21, 17.25], [5.53, 4.56, 17.75], [2.78, 4.56, 17.75], [1.38, 3.67, 18.14], [4.15, 6.77, 18.72], [1.38, 3.3, 19.82], [4.15, 0.19, 20.41], [0.01, 1.08, 20.79], [2.76, 1.08, 20.79], [4.15, 5.68, 21.29], [1.38, 2.38, 21.55], [0.0, 3.48, 22.24], [2.77, 3.48, 22.24], [4.15, 4.57, 22.94], [1.38, 1.27, 23.2], [5.53, 5.87, 23.69], [2.78, 5.87, 23.69], [1.38, 6.76, 24.08], [4.15, 3.65, 24.67], [1.38, 0.17, 25.85], [4.11, 3.27, 26.29], [5.46, 2.37, 26.75], [2.69, 2.48, 26.7], [4.16, 4.88, 27.08], [1.37, 1.16, 27.47], [0.01, 0.12, 28.37], [2.82, 0.21, 28.32], [4.15, 5.83, 28.65], [1.35, 2.48, 29.07], [5.48, 4.82, 29.73], [2.79, 4.82, 29.69], [1.37, 3.89, 30.0], [1.39, 3.49, 31.75], [4.16, 13.61, 7.05], [4.14, 7.25, 8.51], [0.03, 8.28, 8.73], [2.7, 8.26, 8.71], [4.15, 12.87, 9.68], [1.38, 9.1, 9.81], [0.05, 10.46, 10.24], [2.74, 10.44, 10.22], [4.15, 11.44, 10.97], [1.39, 8.06, 11.32], [5.53, 12.66, 11.98], [2.74, 12.63, 11.97], [1.38, 13.51, 12.28], [4.15, 10.5, 12.75], [1.38, 7.13, 13.88], [4.15, 10.23, 14.46], [0.01, 9.35, 14.85], [2.76, 9.35, 14.85], [4.15, 11.7, 15.35], [1.38, 8.05, 15.61], [0.0, 6.95, 16.3], [2.77, 6.95, 16.3], [4.15, 12.8, 16.99], [1.38, 9.16, 17.25], [5.53, 11.51, 17.75], [2.78, 11.51, 17.75], [1.38, 10.62, 18.14], [4.15, 13.72, 18.72], [1.38, 10.25, 19.82], [4.15, 7.15, 20.41], [0.01, 8.03, 20.79], [2.76, 8.03, 20.79], [4.15, 12.63, 21.29], [1.38, 9.33, 21.55], [0.0, 10.43, 22.24], [2.77, 10.43, 22.24], [4.15, 11.53, 22.94], [1.38, 8.22, 23.2], [5.53, 12.82, 23.69], [2.78, 12.82, 23.69], [1.38, 13.71, 24.08], [4.15, 10.6, 24.67], [1.38, 7.11, 25.85], [4.15, 10.21, 26.29], [5.53, 9.36, 26.72], [2.76, 9.36, 26.7], [4.13, 11.82, 27.08], [1.38, 8.09, 27.47], [5.52, 7.11, 28.36], [2.8, 7.13, 28.36], [4.14, 12.79, 28.63], [1.39, 9.45, 29.04], [5.44, 11.74, 29.72], [2.77, 11.81, 29.7], [1.36, 10.85, 29.97], [1.37, 10.38, 31.76], [0.0, 0.63, 43.35], [4.16, 2.02, 41.3], [0.01, 0.63, 39.26], [4.16, 2.04, 37.23], [0.0, 0.62, 35.25], [4.16, 1.79, 33.2], [0.0, 11.75, 43.35], [4.16, 13.14, 41.3], [0.01, 11.75, 39.26], [4.16, 13.14, 37.23], [0.01, 11.74, 35.2], [4.15, 12.89, 33.14], [0.0, 8.97, 43.35], [4.16, 10.36, 41.3], [0.01, 8.97, 39.26], [4.16, 10.37, 37.22], [0.01, 8.98, 35.2], [2.85, 10.32, 32.85], [0.0, 6.19, 43.35], [4.16, 7.58, 41.3], [0.01, 6.19, 39.26], [4.16, 7.59, 37.24], [0.01, 6.21, 35.26], [4.15, 7.8, 33.11], [0.0, 3.41, 43.35], [4.16, 4.8, 41.3], [0.01, 3.41, 39.26], [4.16, 4.78, 37.23], [0.01, 3.4, 35.1], [4.16, 5.01, 33.25], [2.77, 0.63, 43.35], [1.39, 2.02, 41.3], [2.78, 0.63, 39.26], [1.39, 2.04, 37.2], [2.77, 0.62, 35.25], [1.39, 2.05, 32.97], [2.77, 11.75, 43.35], [1.39, 13.14, 41.3], [2.78, 11.75, 39.26], [1.39, 13.13, 37.25], [2.75, 11.74, 35.2], [1.37, 13.29, 33.19], [2.77, 8.97, 43.35], [1.39, 10.36, 41.3], [2.78, 8.97, 39.26], [1.39, 10.36, 37.23], [2.76, 8.98, 35.21], [5.43, 10.33, 32.85], [2.77, 6.19, 43.35], [1.39, 7.58, 41.3], [2.78, 6.19, 39.26], [1.39, 7.59, 37.26], [2.78, 6.22, 35.26], [1.38, 7.48, 33.19], [2.77, 3.41, 43.35], [1.39, 4.8, 41.3], [2.78, 3.41, 39.26], [1.39, 4.79, 37.2], [2.77, 3.4, 35.11], [1.4, 4.83, 33.08]], "relaxed_positions_A": [[4.16, 6.66, 7.05], [4.14, 0.3, 8.51], [0.03, 1.33, 8.73], [2.7, 1.31, 8.71], [4.15, 5.91, 9.68], [1.38, 2.15, 9.81], [0.05, 3.51, 10.24], [2.74, 3.49, 10.22], [4.15, 4.49, 10.97], [1.39, 1.11, 11.32], [5.53, 5.71, 11.98], [2.74, 5.68, 11.97], [1.38, 6.56, 12.28], [4.15, 3.55, 12.75], [1.38, 0.18, 13.88], [4.15, 3.28, 14.46], [0.01, 2.4, 14.85], [2.76, 2.4, 14.85], [4.15, 4.74, 15.35], [1.38, 1.1, 15.61], [0.0, 0.0, 16.3], [2.77, 0.0, 16.3], [4.15, 5.85, 16.99], [1.38, 2.21, 17.25], [5.53, 4.56, 17.75], [2.78, 4.56, 17.75], [1.38, 3.67, 18.14], [4.15, 6.77, 18.72], [1.38, 3.3, 19.82], [4.15, 0.19, 20.41], [0.01, 1.08, 20.79], [2.76, 1.08, 20.79], [4.15, 5.68, 21.29], [1.38, 2.38, 21.55], [0.0, 3.48, 22.24], [2.77, 3.48, 22.24], [4.15, 4.57, 22.94], [1.38, 1.27, 23.2], [5.53, 5.87, 23.69], [2.78, 5.87, 23.69], [1.38, 6.76, 24.08], [4.15, 3.65, 24.67], [1.38, 0.17, 25.82], [4.11, 3.26, 26.31], [5.46, 2.34, 26.76], [2.68, 2.46, 26.71], [4.17, 4.84, 27.15], [1.37, 1.15, 27.49], [0.02, 0.1, 28.37], [2.82, 0.19, 28.31], [4.15, 5.81, 28.7], [1.35, 2.46, 29.08], [5.48, 4.8, 29.79], [2.79, 4.79, 29.75], [1.37, 3.86, 30.03], [1.39, 3.47, 31.79], [4.16, 13.61, 7.05], [4.14, 7.25, 8.51], [0.03, 8.28, 8.73], [2.7, 8.26, 8.71], [4.15, 12.87, 9.68], [1.38, 9.1, 9.81], [0.05, 10.46, 10.24], [2.74, 10.44, 10.22], [4.15, 11.44, 10.97], [1.39, 8.06, 11.32], [5.53, 12.66, 11.98], [2.74, 12.63, 11.97], [1.38, 13.51, 12.28], [4.15, 10.5, 12.75], [1.38, 7.13, 13.88], [4.15, 10.23, 14.46], [0.01, 9.35, 14.85], [2.76, 9.35, 14.85], [4.15, 11.7, 15.35], [1.38, 8.05, 15.61], [0.0, 6.95, 16.3], [2.77, 6.95, 16.3], [4.15, 12.8, 16.99], [1.38, 9.16, 17.25], [5.53, 11.51, 17.75], [2.78, 11.51, 17.75], [1.38, 10.62, 18.14], [4.15, 13.72, 18.72], [1.38, 10.25, 19.82], [4.15, 7.15, 20.41], [0.01, 8.03, 20.79], [2.76, 8.03, 20.79], [4.15, 12.63, 21.29], [1.38, 9.33, 21.55], [0.0, 10.43, 22.24], [2.77, 10.43, 22.24], [4.15, 11.53, 22.94], [1.38, 8.22, 23.2], [5.53, 12.82, 23.69], [2.78, 12.82, 23.69], [1.38, 13.71, 24.08], [4.15, 10.6, 24.67], [1.38, 7.1, 25.82], [4.15, 10.19, 26.31], [5.53, 9.32, 26.72], [2.75, 9.33, 26.7], [4.13, 11.77, 27.15], [1.38, 8.08, 27.49], [5.53, 7.08, 28.36], [2.79, 7.08, 28.35], [4.14, 12.77, 28.68], [1.39, 9.42, 29.02], [5.43, 11.71, 29.76], [2.77, 11.8, 29.74], [1.36, 10.83, 29.96], [1.38, 10.38, 31.76], [0.0, 0.62, 43.31], [4.15, 2.02, 41.26], [0.0, 0.63, 39.22], [4.16, 2.02, 37.2], [0.0, 0.61, 35.18], [4.16, 1.88, 33.16], [0.0, 11.75, 43.31], [4.15, 13.14, 41.26], [0.0, 11.75, 39.22], [4.16, 13.14, 37.2], [0.01, 11.74, 35.17], [4.15, 12.92, 33.09], [0.0, 8.97, 43.31], [4.15, 10.36, 41.26], [0.0, 8.97, 39.22], [4.16, 10.36, 37.21], [0.01, 8.98, 35.18], [2.86, 10.33, 32.84], [0.0, 6.19, 43.31], [4.15, 7.58, 41.26], [0.0, 6.19, 39.22], [4.16, 7.58, 37.21], [0.0, 6.22, 35.19], [4.15, 7.77, 33.09], [0.0, 3.41, 43.31], [4.15, 4.8, 41.26], [0.0, 3.41, 39.22], [4.16, 4.79, 37.2], [0.01, 3.4, 35.09], [4.16, 4.92, 33.18], [2.77, 0.62, 43.31], [1.38, 2.02, 41.26], [2.77, 0.63, 39.22], [1.39, 2.02, 37.17], [2.77, 0.61, 35.18], [1.39, 2.02, 32.99], [2.77, 11.75, 43.31], [1.38, 13.14, 41.26], [2.77, 11.75, 39.22], [1.39, 13.14, 37.22], [2.76, 11.74, 35.17], [1.38, 13.22, 33.16], [2.77, 8.97, 43.31], [1.38, 10.36, 41.26], [2.77, 8.97, 39.22], [1.39, 10.36, 37.2], [2.76, 8.97, 35.18], [5.43, 10.33, 32.84], [2.77, 6.19, 43.31], [1.38, 7.58, 41.26], [2.77, 6.19, 39.22], [1.39, 7.58, 37.22], [2.77, 6.22, 35.19], [1.38, 7.53, 33.15], [2.77, 3.41, 43.31], [1.38, 4.8, 41.26], [2.77, 3.41, 39.22], [1.39, 4.79, 37.17], [2.76, 3.4, 35.09], [1.39, 4.84, 33.1]], "largest_force_eV_per_A": 0.039}, "notes_on_the_results": {"known_limit": "Against measurements of liquid metals on crystals with a gap, this method's works of separation did worse than predicting no change. They are those of ideal, clean faces, and can be many times the measured ones, above all on diamond, SiC and nitrides. ", "warnings": ["The Fermi level has reached r²SCAN's own conduction band, whose carriers hold it back, so the barriers are less sure. The edges are read just behind the relaxed atoms.", "The joined cell has rearranged, moving an atom of Al in Al by 1.5 Å, and another search could end elsewhere."]}, "run_times": ["structure search with the learned potential PET-MAD and D3 (172 atoms): 420 s on 16 vCPUs (AMD EPYC).", "r²SCAN+rVV10 potentials and edges of a bulk crystal in our DFT code (28 atoms): 12 s on 16 vCPUs (Intel Xeon).", "HSE06 band edges of a bulk crystal in our DFT code (28 atoms): 8 s on 60 vCPUs (AMD EPYC).", "r²SCAN+rVV10 relaxation of a slab in our DFT code, 3 runs (60 to 172 atoms): 34 to 432 s each on 16 vCPUs (AMD EPYC, Intel Xeon).", "r²SCAN+rVV10 single point of a slab in our DFT code, 3 runs (60 to 172 atoms): 19 to 226 s each on 16 vCPUs (AMD EPYC, Intel Xeon)."]}